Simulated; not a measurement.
{"property": "nucleation of a metal on a surface: a small cluster, flat against heaped", "metal": "Ag", "atoms": 3, "substrate": "bare RuAl(110)", "series": ["Ag clusters on bare RuAl(110), by the number of atoms", "Clusters of 3 atoms on bare RuAl(110), by the metal", "Clusters of 3 Ag atoms, by the substrate"], "slab": "The slab was cut from the bulk crystal, with 4 atomic layers. The lowest 2 are held at the bulk's places. Its cell has 64 atoms. In r²SCAN+rVV10 this slab is slightly lower with weak magnetic moments, which may be an artefact of the functional.", "method": "Plane-wave PAW DFT, with a dipole correction, a 3×3 k-mesh and 0.15 eV of Gaussian smearing, from which the energies are extrapolated to none. PBEsol (cutoff 420 eV) chose the structures. r²SCAN+rVV10 (450 eV) and RPBE (420 eV) relaxed those again wherever they give a value, with no wider search. All are on r²SCAN+rVV10's lattice. In the DFT code each final energy had a search for lower electronic states with collinear spins, which doesn't try every magnetic order. There is no spin–orbit, zero-point or thermal term, and no vibrations were calculated. The free atom is in each method's lowest state, which needn't be the real atom's.", "search": "The learned potentials PET-MAD-S v1.6.0 and PET-OMat-S v1.0.0 (with D3) and a third one relaxed 370 random, grown and altered starts, and any that split or came within 4.3 Å of its periodic image was dropped. PBEsol at 420 eV on a 2×2 k-mesh shifted off Γ began to relax 16 of their low structures, and went on with 8, of which 4 had the full settings. A potential also chose some of the relaxations' steps, but every structure here ends on DFT's own forces (at most 0.06 eV/Å, or 0.08 in the other relaxed methods).", "definitions": "A cluster is heaped if an atom sits on top of others, or stands over 1.2 Å above one and clearly further from the slab, so an upright one counts. Any other is called flat, and can be tilted, puckered or even three-dimensional. Either may be a saddle. One under which a bond of the slab has parted counts apart, as reacted. Reactions, alloying and defects weren't searched for. But for their difference, the energies are of the lower of flat and heaped, and a positive binding is a gain.", "known_errors": "This method missed our own marks against measurements. In r²SCAN+rVV10, dimers' binding on metals had a median error of 47% (0.09 eV; always guessing the measured median gives 34%), too strong in 6 of 14, with the right sign in 10 of 11 changes over 0.1 eV. Lone atoms' binding, nearly all on metals, had a median error of 26% (0.53 eV; always guessing the measured median gives 15%), too strong in 21 of 26, with the right sign in 48 of 62 changes over 0.1 eV. Whether the flat cluster of six is the lower gave the observed wetting in 50 of 59 pairs, and wrongly said 'wets' in 9 and 'does not wet' in 0, while guessing that metals alone are wetted gets 50. No nitride, silica or passivated face was among these. A search of twice the effort from another seed, on 25 random pairs of this sort, ended over 0.1 eV lower for 8 of 129 structures and as much higher for 1 (by at most 1.2 eV, or 11% of that one's binding against free atoms). It found 6 forms that the first hadn't, and missed 3. With a denser mesh (and a metal one layer thicker) or a wider sheet, the binding per atom of 12 clusters of four against free atoms moved by at most 0.09 eV (2%). Heaped less flat moved by at most 0.11 eV (10% of its mean size), but for one case whose new search missed the lowest heap, by 2.0 eV.", "doubts": ["Some of these results are doubtful; see the notes after them."], "energies_eV": {"heaped less flat, for the whole cluster (positive if flat is lower)": {"PBEsol": 1.18, "r²SCAN+rVV10": 1.25, "RPBE": 0.77}, "binding per atom, against lone adatoms": {"PBEsol": 0.17, "r²SCAN+rVV10": 0.2, "RPBE": 0.08}, "binding of the last atom, against a lone adatom": {"PBEsol": 0.27, "r²SCAN+rVV10": 0.32, "RPBE": 0.08}, "energy per atom over the bulk metal": {"PBEsol": 0.12, "r²SCAN+rVV10": 0.19, "RPBE": -0.06}, "binding per atom, against free atoms": {"PBEsol": 2.97, "r²SCAN+rVV10": 2.98, "RPBE": 2.08}}, "agreement_on_the_sign": {"heaped less flat, for the whole cluster (positive if flat is lower)": "all 3 methods agree", "binding per atom, against lone adatoms": "all 3 methods agree"}, "structures_in_PBEsol": {"surface_cell_ang": [[11.91, 0.0], [-5.95, 8.42]], "flat": {"shape": "planar", "raised_atoms": 0, "distances_between_neighbours_ang": [2.84, 2.85, 2.91], "each_atom's_nearest_in_the_slab_ang": ["Ru 2.65, Ru 2.77, Al 2.81", "Al 2.59, Al 2.59, Ru 2.83, Ru 2.88", "Ru 2.65, Ru 2.77, Al 2.81"], "heights_over_the_clean_slab's_highest_atom_but_H_ang": [2.22, 2.0, 2.22], "largest_move_of_a_slab_atom_but_H_ang": 0.11, "bader_charge_e": -0.55, "atoms'_Hirshfeld_moments_muB": [0.0, 0.0, 0.0], "moment_of_the_cell_muB": 0.0, "work_function_eV": 4.21, "binding_within_the_cluster_lifted_off_and_frozen_eV": 2.8, "binding_of_that_frozen_cluster_to_the_slab_eV": 6.1, "distance_to_its_periodic_image_ang": 7.5, "atoms_from_its_middle_ang": ["Ag -1.45 0.81 0.07", "Ag 0.00 -1.62 -0.15", "Ag 1.45 0.81 0.07"], "nearest_slab_atoms_ang": ["Al -1.59 -1.64 -2.19", "Al 1.59 -1.64 -2.19", "Ru 0.00 0.41 -2.11", "Ru 3.05 0.49 -2.17", "Ru -3.04 0.49 -2.17", "Al -1.48 2.55 -2.14", "Al 1.48 2.55 -2.14", "Ru 0.00 -3.69 -2.15"]}, "heaped": {"shape": "planar", "raised_atoms": 1, "distances_between_neighbours_ang": [2.64, 2.64, 2.91], "each_atom's_nearest_in_the_slab_ang": ["Ru 4.41", "Ru 2.65, Ru 2.71, Al 2.94", "Ru 2.65, Ru 2.71, Al 2.96, Al 3.03"], "heights_over_the_clean_slab's_highest_atom_but_H_ang": [4.39, 2.18, 2.18], "largest_move_of_a_slab_atom_but_H_ang": 0.06, "bader_charge_e": -0.21, "atoms'_Hirshfeld_moments_muB": [0.0, 0.0, 0.0], "moment_of_the_cell_muB": 0.0, "work_function_eV": 4.27, "binding_within_the_cluster_lifted_off_and_frozen_eV": 3.04, "binding_of_that_frozen_cluster_to_the_slab_eV": 4.68, "distance_to_its_periodic_image_ang": 8.9, "atoms_from_its_middle_ang": ["Ag 0.00 -0.02 1.47", "Ag 1.46 -0.01 -0.74", "Ag -1.46 0.02 -0.73"], "nearest_slab_atoms_ang": ["Ru 0.00 0.08 -2.94", "Ru -3.03 0.08 -2.93", "Ru 3.03 0.08 -2.93", "Al 1.51 -2.01 -2.89", "Al -1.51 -2.01 -2.89", "Al -1.51 2.17 -2.89", "Al 1.51 2.16 -2.89"]}}, "lone_adatom": {"binding_against_the_free_atom_eV": {"PBEsol": 2.79, "r²SCAN+rVV10": 2.78, "RPBE": 2.0}, "in_PBEsol": {"each_atom's_nearest_in_the_slab_ang": ["Ru 2.65, Ru 2.65, Al 2.88"], "heights_over_the_clean_slab's_highest_atom_but_H_ang": [2.16], "largest_move_of_a_slab_atom_but_H_ang": 0.04, "bader_charge_e": -0.1, "atoms'_Hirshfeld_moments_muB": [0.0], "moment_of_the_cell_muB": 0.0, "work_function_eV": 4.45}}, "free_atom's_unpaired_electrons": {"PBEsol": 1.0, "r²SCAN+rVV10": 1.0, "RPBE": 1.0}, "bulk_metal_cohesive_energy_eV": {"PBEsol": 3.09, "r²SCAN+rVV10": 3.17, "RPBE": 2.02}, "clean_slab_in_PBEsol": {"work_function_eV": 4.78}, "other_runs": "Those of the lone adatom, the clean slab and the other references are in this pair's record of two atoms, and each smaller cluster's in its own.", "notes_on_the_results": {"doubts": ["The program questioned the state or energy of the flat cluster of 2 in r²SCAN+rVV10 (lower_energy_magnetic_state, unconfirmed_state), the heaped cluster of 2 in r²SCAN+rVV10 (unconfirmed_state), the heaped cluster in r²SCAN+rVV10 (unconfirmed_state) and the clean slab in r²SCAN+rVV10 (lower_energy_magnetic_state).", "The clean slab is magnetic in r²SCAN+rVV10, which may be an artefact, and the energies there include whatever of that magnetism the metal quenches."]}, "run_times": ["relaxations with a learned potential, and not DFT, 4 runs (67 atoms): 1 to 11 s each on one shared H100.", "search for a cluster's structures on the learned potential PET-MAD-S v1.6.0 (67 atoms): 293 s on 8 vCPUs (AMD EPYC).", "search for a cluster's structures on the learned potential PET-OMat-S v1.0.0 (67 atoms): 190 s on 8 vCPUs (AMD EPYC).", "PBEsol points of a first look at a cluster, in the DFT code, 6 runs (67 atoms): 9 to 17 s each on one H100.", "PBEsol points of a first look at a cluster (first steps chosen on PET-MAD-S v1.6.0, corrected to them), in the DFT code, 6 runs (67 atoms): 16 to 30 s each on one H100.", "PBEsol points of a first look at a cluster (first steps chosen on PET-OMat-S v1.0.0, corrected to them), in the DFT code, 4 runs (67 atoms): 15 to 20 s each on one H100.", "PBEsol points that relax a cluster (first steps chosen on PET-OMat-S v1.0.0, corrected to them), in the DFT code (67 atoms): 22 s on one H100.", "PBEsol points that relax a cluster, with the search for lower states (first steps chosen on PET-MAD-S v1.6.0, corrected to them), in the DFT code, 3 runs (67 atoms): 23 to 29 s each on one H100.", "PBEsol points that relax a cluster, with the search for lower states, in the DFT code (67 atoms): 18 s on one H100.", "r²SCAN+rVV10 points that relax a cluster, with the search for lower states (first steps chosen on PET-MAD-S v1.6.0, corrected to them), in the DFT code (67 atoms): 31 s on one H100.", "RPBE points that relax a cluster, with the search for lower states (first steps chosen on PET-MAD-S v1.6.0, corrected to them), in the DFT code (67 atoms): 29 s on one H100.", "PBEsol single points of a cluster lifted off its slab, with the search for lower states, in the DFT code, 2 runs (3 atoms): 8 s each on one H100.", "r²SCAN+rVV10 points that relax a cluster, with the search for lower states, in the DFT code (67 atoms): 112 s on one H100.", "RPBE points that relax a cluster, with the search for lower states, in the DFT code (67 atoms): 25 s on one H100."]}